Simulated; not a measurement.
{"reaction": "PtF6 + HCl → PtClF5 + HF", "what": "Protolysis in the gas: the Cl of HCl takes the place of F on Pt, and that leaves with its H.", "about": "One reaction of two uncharged molecules in the gas. The first is a precursor for atomic layer or chemical vapour deposition, a fragment of one or the product of its earlier exchanges, and the other a co-reactant, etchant, by-product or radical that it may meet. Such reactions run where doses overlap, and are only analogues of those on a surface. The reaction was listed by rule, so the same pair may react faster in another way, and its molecules may never have been made. Each is taken as a monomer, though some, such as BH3 and many of Al's, dimerise. Formulas show which atoms are joined, and no multiple bonds.", "method": {"program": "PySCF 2.15.1, in Gaussian basis sets with density fitting. Elements beyond Kr have scalar-relativistic core potentials, and lighter ones no relativity.", "search": "The learned potential OrbMol-v2 searched each molecule's shapes, conformers and spins. It sought the path from random guesses with the bonds half made, and by drawing the free molecules together, and followed each saddle down on both sides. Isomers of one complex are taken to interconvert freely.", "structures": "The lowest few forms of each molecule and the lowest path's saddles were relaxed in ωB97X-D3(BJ), in def2-TZVP with def2-SVP on C and H. So were that path's intermediates, and the reactants' complex and the deepest one where the potential binds them by over 34 kJ/mol, in one whole spin. That functional also gave the harmonic vibrations (by finite differences), the dipoles, the Mayer bond orders and the Hirshfeld charges, whose free atoms are spherical, spin-restricted Hartree–Fock ones.", "energies": "Single points on those structures in def2-TZVPD, with no counterpoise correction. ωB97M-V is the main method, and each molecule has the spin that is lowest in it. Open shells are unrestricted, and so is a singlet saddle, pair's complex or molecule with a partly filled d shell, where ωB97X-D3(BJ) finds that lower. Those states were tested for stability only in that functional, from which the others start. The d⁰ molecules of Cr, Ru and Os were tested too, unless a doubt says otherwise, but are taken as open shells only where all four functionals prefer that by 8 kJ/mol or more, since exact exchange favours it. Other singlet molecules are restricted and untested. r²SCAN has no exact exchange, and usually puts barriers too low. Spin–orbit coupling is left out, but for the levels of free O, OH and halogen atoms, which are from separate first-order PBE0 runs in our DFT code.", "CCSD(T)": "On restricted Hartree–Fock orbitals with a frozen core, in def2-TZVPP, plus MP2's change on going to def2-QZVPP. It isn't extrapolated to a complete basis. Transition metals' outer s and p shells, and the d shells of Ga to Br and In to I, are correlated in these valence bases with no counterpoise correction, which overbinds their saddles and complexes (by up to 26 kJ/mol, or 39%, in a few tests in MP2).", "thermal_terms": "Ideal gases at 1 bar, of rigid rotors with unscaled harmonic vibrations, each in one conformer. The entropy of modes under about 100 cm⁻¹ is damped by Grimme's formula. All the methods share these terms.", "rates": "Transition-state theory from the free reactants over each saddle, with Eckart's tunnelling. That is in series with their meeting, as hard spheres 5 Å across, and with the products' parting, by detailed balance with such a meeting (or for a single product, with its falling apart at kT/h). They're forward rates, in the limit of high pressure, with any complex in a steady state. An error of 10 kJ/mol changes one eightfold at 300 °C. The shared entropies' error can be tenfold too, and isn't in the spread."}, "known_errors": ["Against measurements on small molecules, ωB97M-V missed three of our five marks. Its reaction enthalpies are off by 7 kJ/mol on average (8%) in 27 cases with no transition metal, which passed, and by 20 (24%) in 14 with one, which missed. Its 16 rates of abstraction are off threefold on average, which passed. Its 12 other rates are off twentyfold, and their changes between like cases by 106%, which missed. The worst are its only two of transition metals: Ti(NMe2)4 with NH3 is ten million times too slow, for no known reason, and Fe(CO)4 with H2, which changes spin, 20,000 times too fast. Its 20 activation energies are off by 7 kJ/mol (42%), which missed. In that order CCSD(T), which lacks that Ti case, is off by 6%, 16%, elevenfold, eightfold and 21%. Four more cases have no calculated rate. Nearly all the rates are of silanes and germanes, and none is of Mo, W, Ru, Rh or Ir, nor of an exchange between centres, a silylation, an addition to an oxo or a transfer of O.", "In 47 random cases with a rate, most of them small, a separate search from other random starts gave one over ten times higher in 1 (2%), by 300,000 times, and over ten times lower in 2.", "DFT refines only the potential's lowest saddle for a stage, unless that fails. "], "molecules": {"PtF6": {"spin": "triplet", "other_spins_over_it_kJ_mol": {"singlet, as one determinant that mixes spins (⟨S²⟩ is 1.00 in ωB97M-V), so the pure spin's gap can be twice this": {"ωB97M-V": 18.5, "PW6B95-D3(BJ)": 15.6, "PBE0-D3(BJ)": 16.4, "r²SCAN-D4": 15.9}}, "reacting_bonds": ["Pt–F 1.82 Å, order 0.93"], "charges_e": ["Pt +1.05"], "dipole_D": 0.0, "symmetry_number": 24}, "HCl": {"spin": "singlet", "reacting_bonds": ["H–Cl 1.28 Å, order 0.99"], "dipole_D": 1.26, "symmetry_number": 1}, "PtClF5": {"spin": "triplet", "other_spins_over_it_kJ_mol": {"singlet, as one determinant that mixes spins (⟨S²⟩ is 1.00 in ωB97M-V), so the pure spin's gap can be twice this": {"ωB97M-V": 7.4, "PW6B95-D3(BJ)": 10.3, "PBE0-D3(BJ)": 11.7, "r²SCAN-D4": 12.8}}, "reacting_bonds": ["Pt–Cl 2.23 Å, order 0.96"], "charges_e": ["Pt +0.91"], "dipole_D": 4.29, "symmetry_number": 4}, "HF": {"spin": "singlet", "reacting_bonds": ["H–F 0.93 Å, order 0.97"], "dipole_D": 1.9, "symmetry_number": 1}}, "reaction_enthalpy_at_298_K_kJ_mol": {"ωB97M-V": -77.5, "PW6B95-D3(BJ)": -84.1, "PBE0-D3(BJ)": -81.4, "r²SCAN-D4": -68.9, "CCSD(T)": -81.6, "range": "15.2 kJ/mol, 19% of their mean size", "signs": "agree"}, "of_which_zero_point_kJ_mol": 2.6, "reaction_entropy_at_298_K_J_mol_K": 15.2, "ωB97M-V_reaction_free_energy_at_1_bar_kJ_mol": {"100 °C": -83.1, "200 °C": -84.7, "300 °C": -86.3, "400 °C": -87.9}, "paths": [{"whole_spin": "triplet", "tries": 192, "path": "The lowest found. A lower one may exist.", "stages": [{"saddle_between": "the reactants' complex and an intermediate that of the reacting bonds has only the old Pt–F and the new H–F, by descents in DFT", "imaginary_mode_cm-1": "203i", "enthalpy_over_the_free_reactants_at_298_K_kJ_mol": {"ωB97M-V": -3.7, "PW6B95-D3(BJ)": -19.3, "PBE0-D3(BJ)": -15.5, "r²SCAN-D4": -24.2, "CCSD(T)": 12.1, "range": "36.3 kJ/mol, 243% of their mean size", "signs": "differ"}, "of_which_zero_point_kJ_mol": 1.8, "entropy_at_298_K_J_mol_K": -97.6, "parting": ["Pt–F 1.87 Å, order 0.80", "H–Cl 1.29 Å, order 0.95"], "forming": ["Pt–Cl 3.68 Å, order 0.16", "H–F 2.16 Å, order 0.00"], "charge_on_the_first_reactants_atoms_e": -0.13, "spin_on_them": 1.82, "structure_Å": "Pt 0.00 0.00 0.00; F 1.73 -0.12 0.70; F -0.11 1.75 0.56; F -0.68 -0.58 1.61; F -1.74 0.12 -0.65; F 0.67 0.52 -1.63; F 0.13 -1.76 -0.60; Cl 3.22 -1.36 -1.15; H 2.17 -2.11 -1.23"}, {"saddle_between": "an intermediate that of the reacting bonds has only the old Pt–F and the new H–F and the products' complex, by descents in DFT", "imaginary_mode_cm-1": "144i", "enthalpy_over_the_free_reactants_at_298_K_kJ_mol": {"ωB97M-V": -30.3, "PW6B95-D3(BJ)": -9.3, "PBE0-D3(BJ)": 5.4, "r²SCAN-D4": 44.1, "CCSD(T)": -18.5, "range": "74.4 kJ/mol, 346% of their mean size", "signs": "differ"}, "of_which_zero_point_kJ_mol": 6.3, "entropy_at_298_K_J_mol_K": -90.8, "parting": ["Pt–F 2.54 Å, order 0.16", "H–Cl 3.71 Å, order 0.00"], "forming": ["Pt–Cl 2.97 Å, order 0.20", "H–F 0.94 Å, order 0.90"], "charge_on_the_first_reactants_atoms_e": -0.26, "spin_on_them": 1.06, "structure_Å": "Pt 0.00 0.00 0.00; F -0.67 1.63 0.66; F 0.70 -1.64 -0.56; F 1.59 0.84 -0.43; F 0.63 -0.39 1.70; F -1.14 1.48 -1.73; F -1.63 -0.81 0.38; Cl -0.27 -1.00 -2.78; H -1.28 2.10 -1.03"}], "lowest_complexes_found": [{"what": "the products' complex", "enthalpy_over_the_free_reactants_at_298_K_kJ_mol": {"ωB97M-V": -123.7, "PW6B95-D3(BJ)": -109.0, "PBE0-D3(BJ)": -105.9, "r²SCAN-D4": -76.1, "range": "47.6 kJ/mol, 46% of their mean size", "signs": "agree"}, "entropy_at_298_K_J_mol_K": -106.6, "parting": ["Pt–F 3.32 Å, order 0.04", "H–Cl 2.56 Å, order 0.00"], "forming": ["Pt–Cl 2.34 Å, order 0.60", "H–F 0.98 Å, order 0.81"], "other_bonds_between_the_two": ["F–H 1.49 Å, order 0.14", "F–Cl 2.31 Å, order 0.26"], "charge_on_the_first_reactants_atoms_e": -0.35, "spin_on_them": 1.22}, {"what": "an intermediate that of the reacting bonds has only the old Pt–F and the new H–F", "enthalpy_over_the_free_reactants_at_298_K_kJ_mol": {"ωB97M-V": -90.6, "PW6B95-D3(BJ)": -67.3, "PBE0-D3(BJ)": -60.3, "r²SCAN-D4": -23.2, "range": "67.4 kJ/mol, 112% of their mean size", "signs": "agree"}, "entropy_at_298_K_J_mol_K": -99.1, "parting": ["Pt–F 2.10 Å, order 0.35", "H–Cl 1.87 Å, order 0.25"], "forming": ["Pt–Cl 3.66 Å, order 0.00", "H–F 0.99 Å, order 0.75"], "other_bonds_between_the_two": ["F–Cl 2.46 Å, order 0.14"], "charge_on_the_first_reactants_atoms_e": -0.26, "spin_on_them": 1.1}]}], "rates": {"°C": [100, 200, 300, 400], "log10_rate_constant_cm3_per_molecule_and_s": {"ωB97M-V": [-11.1, -11.0, -11.0, -11.0], "PW6B95-D3(BJ)": [-10.1, -10.2, -10.3, -10.4], "PBE0-D3(BJ)": [-12.0, -11.7, -11.5, -11.4], "r²SCAN-D4": [-17.4, -16.0, -15.0, -14.4], "CCSD(T)": [-13.3, -12.8, -12.4, -12.2], "range": [7.3, 5.8, 4.7, 4.0]}, "ωB97M-V_log10_chance_per_collision": [-1.7, -1.7, -1.7, -1.7], "ωB97M-V_limited_at_300_°C_by": "a saddle", "ωB97M-V_tunnelling_factor_at_the_highest_saddle": [1.0, 1.0, 1.0, 1.0]}, "doubts": ["An open 5d shell has strong spin–orbit coupling, which is left out, and can move these energies by tens of kJ/mol.", "Some of these results are doubtful; see the notes after them."], "notes_on_the_results": {"doubts": ["CCSD(T) is unsure for the triplet saddle, whose T1 diagnostic is 0.084.", "Its highest saddle lies below the free reactants in electronic energy, where transition-state theory overstates the rate."]}, "run_times": ["search over shapes, conformers and spins, with the learned potential OrbMol-v2, 4 runs (2 to 7 atoms): 10 to 32 s each on 4 vCPUs (AMD EPYC, Intel Xeon).", "ωB97X-D3(BJ) relaxations and vibrations, and single points in four functionals, in PySCF, 2 runs (7 atoms): 4,288 to 5,264 s each on 16 vCPUs (AMD EPYC).", "ωB97X-D3(BJ) relaxations and vibrations, and single points in four functionals, in PySCF, 2 runs (2 atoms): 8 to 10 s each on 4 vCPUs (AMD EPYC).", "search for a reaction's path, with the learned potential OrbMol-v2, 2 runs (9 atoms): 238 to 290 s each on 16 vCPUs (AMD EPYC).", "ωB97X-D3(BJ) single points along a path, and a saddle search from its top, in PySCF (9 atoms): 5,070 s on 8 vCPUs (AMD EPYC).", "ωB97X-D3(BJ) saddle search and vibrations, and single points in four functionals, in PySCF (9 atoms): 2,464 s on 8 vCPUs (AMD EPYC).", "ωB97X-D3(BJ) relaxation of a complex, its vibrations, and single points in four functionals, in PySCF, 2 runs (9 atoms): 1,420 to 1,571 s each on 8 vCPUs (AMD EPYC).", "CCSD(T) in a triple-zeta basis, and MP2 in that and a quadruple-zeta one, in PySCF, 2 runs (9 atoms): 10,942 to 15,769 s each on 32 vCPUs (AMD EPYC, Intel Xeon).", "CCSD(T) in a triple-zeta basis, and MP2 in that and a quadruple-zeta one, in PySCF, 2 runs (7 atoms): 3,444 to 8,059 s each on 16 vCPUs (AMD EPYC).", "CCSD(T) in a triple-zeta basis, and MP2 in that and a quadruple-zeta one, in PySCF, 2 runs (2 atoms): 4 s each on 4 vCPUs (AMD EPYC)."]}